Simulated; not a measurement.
{"formula": "PtP2O6", "space_group": "Pmna", "property": "orbital make-up of the electronic states", "method": {"name": "r²SCAN, with Löwdin's projections of the states", "program": "our DFT code", "known_error": "In our tests on 61 crystals, our DFT code and VASP agreed within 0.05 eV on a centre and 1 point on a share nine times in ten, but another choice of orbitals often changes a share by 10 to 60% of itself, and typically moves a centre by 0.1 eV, or by 0.3 for an early metal's d and 0.7 for a metal's p."}, "notes": ["Our DFT code projects the states on free atoms' orbitals, made orthogonal by Löwdin's method, and our own script averages over energy, so counts and shares are approximate.", "A shell's centre is the mean energy of the middle 80% of its filled states, over all its element's atoms, and its marks are the means around their 10% and 90% points. Its count includes its share of the bonds, so a formally empty shell has one too.", "Energies are from the valence-band top, and states are counted down to −12 eV. A shell may have gaps between its marks, so its centre is a mean and needn't be a level. Weight in a distant band can pull a mark far out, and the centre too.", "The shares of the highest filled and the lowest empty state are means over any states that are degenerate with them. Those within 0.3 eV can differ, since a flatter band nearby can outweigh that state.", "The rest of the states lies in shells that aren't named, such as most elements' outer s, or in no orbital, as between the atoms. Most metals' empty p shells aren't projected on, so their neighbours' counts and shares take in part of that weight.", "These states are calculated without spin–orbit coupling, which would split Pt 5d.", "The remaining notes are on the crystal's structure and ground state.", "In our tests on compounds of Rh, Ir, Pd, Pt or Au with oxygen or a halogen, the gap in r²SCAN was typically 30 to 50% narrower than HSE06's, which may itself be too wide.", "With spin–orbit coupling a gap in r²SCAN is usually too narrow, so it needn't be nearer the real one than the gap without."], "caution": "Some of these results are doubtful; see the notes after them.", "values": {"filled_shells": {"Pt 5d": {"electrons_per_atom": 8.3, "centre_eV": -1.24, "lower_mark_eV": -6.2, "upper_mark_eV": -0.2}, "P 3p": {"electrons_per_atom": 1.0, "centre_eV": -7.44, "lower_mark_eV": -10.9, "upper_mark_eV": -3.4}, "O 2p": {"electrons_per_atom": 4.8, "centre_eV": -5.08, "lower_mark_eV": -8.6, "upper_mark_eV": -2.6}}, "shares_within_0.3_eV_of_the_valence_band_top_percent": {"Pt 5d": 72, "O 2p": 22, "P 3p": 1, "the rest": 5}, "shares_within_0.3_eV_of_the_conduction_band_bottom_percent": {"Pt 5d": 58, "O 2p": 24, "P 3p": 5, "the rest": 13}, "shares_of_the_highest_filled_state_percent": {"Pt 5d": 74, "O 2p": 20, "the rest": 6}, "shares_of_the_lowest_empty_state_percent": {"Pt 5d": 56, "O 2p": 20, "P 3p": 10, "the rest": 13}}, "structure": {"cell": {"a": 12.47, "b": 4.584, "c": 4.286}, "sites": [["Pt", "2a", 0, 0, 0], ["P", "4f", 0.1723, 0.5, 0], ["O", "4g", 0.25, 0.3531, 0.25], ["O", "8i", 0.114, 0.264, 0.8277]], "relaxed_in": "r²SCAN", "starting_structure": "a guess, made by putting other elements into another crystal's structure, and relaxing or resizing it with learned potentials"}, "ground_state": {"method": "r²SCAN", "program": "our DFT code", "energy_above_hull_meV_per_atom": 0, "magnetic_order": "none"}, "notes_on_the_results": {"notes": ["What a shell has below the lowest energy that is counted, as in the 2s bands of N, O and F, is left out, so its count can be short. That limit may run through a band here, so the marks and centres of P 3p may depend on it."]}, "run_times": {"this_property": ["Our DFT code, r²SCAN single point with density of states (18 atoms, 108 k-points, 780-point k-mesh for the density of states): 19 s on 16 vCPUs (AMD EPYC)."]}}